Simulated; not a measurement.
{"title": "Diffusion of Co through C49 TiSi₂, as an interstitial", "series": ["Co in silicides, between the sites", "Guests in C49 TiSi₂, between the sites"], "method": "Plane-wave PAW DFT in our DFT code, in a neutral periodic cell of the ideal crystal, of fixed size, at 0 K, with no zero-point energy or spin–orbit coupling. The learned potentials PET-MAD-S 1.6 and PET-OMat-S 1.0 proposed starting structures, and give none of the values. r²SCAN relaxed them with quicker settings: a 2×2×2 k-mesh, a smearing of 0.2 eV, coarser grids, larger cores for a host's late metals, and plane waves that fade out around 390 eV. r²SCAN's energies are single points at those structures, on a 5×5×5 mesh (interpolated from a coarser one) with that cutoff at 510 eV and a search for lower electronic and magnetic states, and are extrapolated from a smearing of 0.1 eV to none. PBEsol, RPBE and optB86b-vdW gave single points on the coarse mesh, with spin only where r²SCAN has moments and with those structures stretched to each one's own lattice, and take r²SCAN's correction for the mesh.", "search": "As the barrier was high, each potential led a search of its own. In the one that is kept, the potential found 15 forms and tried 83 paths between them. Over both, r²SCAN made 40 relaxations, screened the saddles that could matter by single points, and made 41 climbing-image elastic bands, from bent starts. No saddle's vibrations were calculated. The search lets the guest push out a host atom that stays near, but adds no other defect to the ideal crystal. This is diffusion through the perfect lattice, while in a real film grain boundaries are often much faster.", "definitions": "The migration barrier is the highest saddle of the lowest path found on which the guest can travel without end, over the defect's lowest form. The highest saddle over the guest's own element is the solution energy plus the barrier. The guest comes from hexagonal close-packed Co, whose atoms' moments, in μB, are 1.8 in r²SCAN, 1.6 in PBEsol, 1.6 in RPBE and 1.6 in optB86b-vdW. A relaxation volume is by how much the defect would swell the crystal at a fixed shape (which the bulk modulus also assumes), and directions are on the conventional cell's three axes.", "known_errors": "Interstitials' barriers in compounds haven't been checked against measurements. In tests, a final mesh 1.6 times as dense moved 9 barriers by 0.01 eV on average (0.4% of their size, and 0.03 eV at most), and 21 vacancies' formation energies by 0.03 eV on average (1.4% of their size, and 0.13 eV at most). Cells of twice the size moved 14 barriers by 0.09 eV on average (3.0% of their size, and 0.39 eV at most), and 12 vacancies' formation energies by 0.07 eV on average (2.3% of their size, and 0.29 eV at most). VASP in our DFT code's place moved 7 barriers by 0.01 eV on average (0.3% of their size, and 0.02 eV at most), and 4 vacancies' formation energies by 0.01 eV on average (0.3% of their size, and 0.02 eV at most). The search can miss a lower path or form. Of 53 routes that a test searched again, twice as hard and with other potentials, 4 ended with a saddle or a resting form over 0.1 eV lower, and 2 with one that much higher, by up to 23% of the barrier. ", "host": {"name": "C49 TiSi₂", "structure": "ZrSi₂ type (C49)", "space_group": "Cmcm (63)", "r²SCAN lattice constants, Å": [3.527, 13.514, 3.565], "r²SCAN bulk modulus, GPa": 139, "supercell": "120 sites, at least 13.2 Å from their images", "formation energy, eV per atom": {"r²SCAN": -0.55, "PBEsol": -0.67, "RPBE": -0.52, "optB86b-vdW": -0.57}, "r²SCAN mean Bader charges, e": {"Ti": 1.25, "Si": -0.62}, "r²SCAN chemical potentials, in eV from the pure elements'": {"Ti-rich (where Si vacancies cost nothing)": {"Ti": -0.25, "Si": -0.7}, "Si-rich": {"Ti": -1.66, "Si": 0.0}}}, "values": {"migration barrier, eV": {"r²SCAN": 3.84, "PBEsol": 3.7, "RPBE": 3.49, "optB86b-vdW": 3.47}, "solution energy, eV": {"r²SCAN": -0.28, "PBEsol": -0.37, "RPBE": -0.35, "optB86b-vdW": -0.35}, "highest saddle over the guest's own element, eV": {"r²SCAN": 3.56, "PBEsol": 3.33, "RPBE": 3.14, "optB86b-vdW": 3.12}, "directions": "That barrier is for travel along [1 0 0] or any equivalent.", "migration barrier within the (0 1 0) plane or any equivalent (an upper bound), eV": {"r²SCAN": 3.94, "PBEsol": 3.94, "RPBE": 3.64, "optB86b-vdW": 3.8}, "migration barrier in all three dimensions (an upper bound), eV": {"r²SCAN": 3.96, "PBEsol": 3.94, "RPBE": 3.65, "optB86b-vdW": 3.8}, "agreement": "r²SCAN, PBEsol, RPBE and optB86b-vdW put the migration barrier from 3.47 to 3.84 eV, a spread of 10% of r²SCAN's value."}, "rates": {"about": "Each is log₁₀ of a rate in s⁻¹, as ν exp(−E/kT) with that functional's energy. ν is 5 THz, the frequency in a sine-shaped well of the limiting hop's r²SCAN height, length and mass. That leaves out the entropy and the number of equivalent hops, which can add two or more decades, and an error of 0.1 eV is 0.75 decades at 400 °C.", "one interstitial's passages over the highest saddle": {"100 °C": {"r²SCAN": -39.2, "PBEsol": -37.3, "RPBE": -34.5, "optB86b-vdW": -34.2}, "400 °C": {"r²SCAN": -16.1, "PBEsol": -15.0, "RPBE": -13.5, "optB86b-vdW": -13.3}, "800 °C": {"r²SCAN": -5.3, "PBEsol": -4.7, "RPBE": -3.7, "optB86b-vdW": -3.6}}}, "the lowest form, in r²SCAN": {"form": "The guest lies off the sites, 1.86 Å from the nearest.", "guest's nearest atoms' distances, Å": {"Si": [2.1, 2.12, 2.12, 2.14, 2.14]}, "guest's Bader charge, e": -2.06, "guest's Bader volume, Å³": 15.0, "guest's moment, μB": 0.0, "relaxation volume, Å³": 13.2, "atoms around the guest (x y z from it, Å)": "Si 0.00 2.10 0.00; Si 1.98 -0.77 0.00; Si -1.98 -0.77 0.00; Si 0.00 -0.79 -1.98; Si 0.00 -0.79 1.98; Ti 0.00 -2.76 0.00; Ti -1.77 1.26 -1.81; Ti 1.77 1.26 1.81; Ti -1.77 1.26 1.81; Ti 1.77 1.26 -1.81"}, "the highest saddle, in r²SCAN": {"on a hop in which": "the guest moves 3.53 Å", "guest's nearest atoms' distances, Å": {"Ti": [2.02, 2.44], "Si": [2.06, 2.09, 2.33, 2.44]}, "guest's Bader charge, e": -1.34, "guest's Bader volume, Å³": 13.8, "guest's moment, μB": 0.0, "relaxation volume, Å³": 20.4, "atoms around the guest (x y z from it, Å)": "Ti 0.75 -0.58 1.79; Si -1.43 -1.38 -0.52; Si 0.65 1.90 -0.58; Si -1.13 1.54 1.34; Ti 0.60 -0.46 -2.31; Si 2.21 -0.97 -0.35; Si -1.20 1.53 -2.19; Si 2.33 1.54 1.41; Si -1.18 -2.67 1.45; Ti -2.93 -0.45 1.36; Ti 0.56 -3.24 -0.38; Si -2.94 1.55 -0.40"}, "path": {"about": "Energies here are r²SCAN's with the quicker settings, over form A, which is the lowest with the final ones. These hops can be repeated without end, and each round advances the guest by 3.53 Å along [1 0 0] on average.", "forms": {"A": {"energy, eV": 0.0, "form": "The guest lies off the sites, 1.86 Å from the nearest."}}, "hops": [{"from": "A", "to": "A", "in which": "the guest moves 3.53 Å", "top, eV": 3.86}]}, "run_times": ["r²SCAN relaxation of the perfect supercell, in our DFT code (120 atoms): 64 s on 16 vCPUs (AMD EPYC).", "r²SCAN single points at the full cutoff, on the fine mesh with a search for lower electronic states, and on the coarse mesh, in our DFT code, 6 runs (120 to 121 atoms): 31 to 42 s each on one H100.", "single points in PBEsol, RPBE, optB86b-vdW, in our DFT code, 2 runs (120 to 121 atoms): 10 to 29 s each on one H100.", "relaxations of a reference crystal or molecule in each functional, in our DFT code, 8 runs (2 to 8 atoms): 6 to 86 s each on 8 vCPUs (AMD EPYC).", "a search for forms and paths with the learned potential PET-OMat-S 1.0, which only proposes structures (121 atoms): 1,237 s on 8 vCPUs (AMD EPYC).", "a stretch of the search for the lowest path, which is many r²SCAN relaxations and elastic bands, in our DFT code, 2 runs (121 atoms): 335 to 455 s each on one H100.", "a search for forms and paths with the learned potential PET-MAD-S 1.6, which only proposes structures (121 atoms): 1,719 s on 8 vCPUs (Intel Xeon)."]}